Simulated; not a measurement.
{"series": "Thermal ALD from Ti(N(CH3)2)3Cp and Si3H8", "what_changes": "the film or its face", "about": "These values are gathered from the members' own records, and the series may have further members that aren't given here. A pair of members is compared in the methods that have both. The methods disagree on it if two put it in opposite orders, each by more than any stated margin, and it's otherwise too close to tell if one is within that margin. Signs are counted likewise. A percentage is null where the mean size is within the margin. Agreement between methods doesn't show that they're right.", "quantities": [{"quantity": "the lowest temperature at which one dose of the precursor by itself leaves a C atom a nm² in broken ligands, in K", "methods_and_checks": ["Our own mean-field simulations of thermal ALD on one face of the film, every 25 °C from 50 to 650 °C, with rate constants from plane-wave DFT: rev-vdW-DF2's structures and vibrations, and each functional's single points. Doses are 10 Pa of the precursor for 2 s and 100 Pa of each co-reactant for 10 s. optB88-vdW is close kin to rev-vdW-DF2, and RPBE has no dispersion, which can give a molecule a false barrier to landing. The model has only the film's own surface and buries free carbon only where a quantity says so, so it can miss the decomposition that ends a real window. It assumes that by-products never return, so that an uphill cycle can run, that a dose of Si or B limits itself, and that just one layer of a compound film can react in a cycle, and mixes freely. It also assumes that H and a co-reactant's own species don't crowd the precursor's, though in DFT's layers they do. Many windows rest on that, so a note gives rev-vdW-DF2's value with shared crowding where it differs. Each cycle has its own list of steps, whose choice can change a carbon-bearing precursor's growth hundreds of times, and decide whether there is any. A full layer can jam, since a step's products need their whole size in it, which can give a false lack of growth. Growth can be very sensitive to those sizes: making one residue 7% smaller cut one cycle's a hundredfold, and giving fragments that differ only in H their own sizes, in place of one, moved some onsets by over 200 K, in several functionals alike. Growth counts as the film's where it's near its composition, the precursor doesn't go on depositing with its residues, and no one foreign solid stays favoured, with over one atom a nm² of its foreign elements on the face, through all the doses (in unlimited growth, the precursor's) of the last cycle, or of most of the last ones where they swing. One usually is after some dose, so a real film may be impure. Growth doesn't count as self-limited where a longer dose of the precursor, or of a co-reactant with Al or Zn, was found to raise the deposit steeply, to several layers. All four functionals put every checked deposition from a halide, a carbonyl or RuO4 too far uphill, by about half of its enthalpy's mean size, so a lack of growth, or etching, may be false even where they agree. This model missed our pass mark against published processes (70% of each outcome right, and temperatures within 50 K, better than guessing their median and 75% in order). So did an earlier version, whose cases guided its changes. It ran at its own doses, on flat faces, and is fitted to no case, but wasn't built blind to any. Growth counted, self-limited or not, at any temperature that the paper tried, unless one foreign solid stayed favoured. The figures are rev-vdW-DF2's. Its new cases are too few for a pass. Of 6 processes that grew the metal, it grew it in 3, but all of those are just old cases with one more dose. In 6 that grew an oxide or a nitride, it grew no metal, but nothing else either. For 7 precursors, its temperatures of decomposition were a mean 219 K from the published ones (42% of the absolute temperature; +162 K with its sign), or 120 K (23%; +40 K) if their carbon can become graphite, against 85 K for guessing their median. Many of the published ones are only upper bounds, and one is disputed. On the old cases, which are no test of the changes, it grew the metal in 19 of the 24 that did (RPBE in 4, and rev-vdW-DF2 in 2 if every adsorbate crowds every other), and wrongly in 3 of the 11 that didn't. It was off by 78 K (16%; +58 K) in 18 lowest reported temperatures of growth, against 47 K for guessing, and by 267 K (50%; +255 K) in 8 of decomposition, or 126 K (24%; +37 K) with graphite, against 86 K. Temperatures outside 50 to 650 °C count as those ends, and without graphite 9 of the 15 precursors didn't decompose below 650 °C. Most of the processes that grew the metal burn the ligands of Ru, Rh or Ir, and none confirms the model's growth from a chloride, or of a silicide or an aluminide. The model also missed our pass mark on published processes for Co, Cu, Ni, Pt, W and four nitrides, with no silicide or aluminide among them. They were listed beforehand, but the model was then changed after runs on closely related cycles, and a few weren't calculated. In rev-vdW-DF2 it grew the metal in 13 of 15 that did (7 if every adsorbate crowds every other, and 4 in RPBE), though two of those were only a Cu precursor's own decomposition. The count stayed at 13 until more of nitrogen's steps were added, which made it 14, but that came after these results had been seen, so the gain is no test. It grew the metal in just 2 of 12 more that had been set aside as poorer tests. It grew a conducting nitride in 2 of 10 that did, and only from 450 °C. Of 28 that gave an oxide, another nitride or nothing, it wrongly grew the conductor in 11 (4 with that crowding), and nothing in 14. With O₂ or O₃ as the only co-reactant, all 12 processes of Co, Cu, Ni and W really gave oxides, but it gave the metal in 7. It was off by a mean 122 K (23% of the absolute temperature; +89 K with its sign) in 11 lowest reported temperatures of growth, most of all on the nitrides, against 79 K for guessing their median. In 11 temperatures of decomposition, many only bounds and none on Cu or Ni, it was off by 264 K (51%; +264 K), or 135 K (26%; +84 K) with graphite, against 66 K. Those figures count as 650 °C the 2 that didn't grow below that, and the 7 that didn't decompose (1 with graphite)."], "members": [{"member": "C49-TiSi₂(021)", "note": "None up to 923 K in RPBE. Perhaps lower in rev-vdW-DF2, r²SCAN+rVV10 and optB88-vdW. With shared crowding, none. The precursor's carbon has no sink in the model's main runs, so any that stays shuts the face, and limits the growth by assumption. A lack of deposition by the precursor alone, or a window's upper end, is therefore no sign that it's stable. In the other limit, if its carbon can also become graphite with no barrier, which may be too easy, the precursor alone first goes on depositing at 575 °C in rev-vdW-DF2. Only bare C atoms and chains become graphite, so any other fragments can jam the face, and delay that by over 100 K.", "rev-vdW-DF2": 323.0, "r²SCAN+rVV10": 323.0, "optB88-vdW": 323.0}, {"member": "C54-TiSi₂(111)", "note": "None up to 923 K in RPBE. With shared crowding, 423 K. The precursor's carbon has no sink in the model's main runs, so any that stays shuts the face, and limits the growth by assumption. A lack of deposition by the precursor alone, or a window's upper end, is therefore no sign that it's stable. In the other limit, if its carbon can also become graphite with no barrier, which may be too easy, the precursor alone first goes on depositing at 575 °C in rev-vdW-DF2. Only bare C atoms and chains become graphite, so any other fragments can jam the face, and delay that by over 100 K.", "rev-vdW-DF2": 398.0, "r²SCAN+rVV10": 423.0, "optB88-vdW": 423.0}, {"member": "C54-TiSi₂(131)", "note": "None up to 923 K in RPBE. Perhaps lower in rev-vdW-DF2, r²SCAN+rVV10 and optB88-vdW. As the precursor lands, a ligand already lets go of much of its hold on the metal, so its binding includes that, and its first barriers aren't those of the whole molecule. Whether a search finds such a form is partly chance, and can make similar precursors' binding differ by over 2 eV. The precursor's carbon has no sink in the model's main runs, so any that stays shuts the face, and limits the growth by assumption. A lack of deposition by the precursor alone, or a window's upper end, is therefore no sign that it's stable. In the other limit, if its carbon can also become graphite with no barrier, which may be too easy, the precursor alone first goes on depositing at 400 °C in rev-vdW-DF2. Only bare C atoms and chains become graphite, so any other fragments can jam the face, and delay that by over 100 K.", "rev-vdW-DF2": 323.0, "r²SCAN+rVV10": 323.0, "optB88-vdW": 323.0}, {"member": "TiSi(210)", "note": "None up to 923 K in RPBE. Perhaps lower in rev-vdW-DF2, r²SCAN+rVV10 and optB88-vdW. The precursor's carbon has no sink in the model's main runs, so any that stays shuts the face, and limits the growth by assumption. A lack of deposition by the precursor alone, or a window's upper end, is therefore no sign that it's stable. In the other limit, if its carbon can also become graphite with no barrier, which may be too easy, the precursor alone first goes on depositing at 400 °C in rev-vdW-DF2. Only bare C atoms and chains become graphite, so any other fragments can jam the face, and delay that by over 100 K.", "rev-vdW-DF2": 323.0, "r²SCAN+rVV10": 323.0, "optB88-vdW": 323.0}], "agreement": {"margin": 25.0, "all methods": {"on_each_member's_sign": {"agree": 4, "disagree": 0}, "on_each_pair's_order": {"agree": 3, "disagree": 0, "too_close_to_tell": 3}}, "r²SCAN+rVV10 against rev-vdW-DF2": {"on_each_member's_sign": {"agree": 4, "disagree": 0}, "on_each_pair's_order": {"agree": 3, "disagree": 0, "too_close_to_tell": 3}, "mean_difference": 6.25, "mean_absolute_difference_as_percent_of_the_mean_size": 1.8, "mean_absolute_difference_in_changes_between_members_as_percent_of_their_mean_size": 33.3}, "optB88-vdW against rev-vdW-DF2": {"on_each_member's_sign": {"agree": 4, "disagree": 0}, "on_each_pair's_order": {"agree": 3, "disagree": 0, "too_close_to_tell": 3}, "mean_difference": 6.25, "mean_absolute_difference_as_percent_of_the_mean_size": 1.8, "mean_absolute_difference_in_changes_between_members_as_percent_of_their_mean_size": 33.3}}}, {"quantity": "the lowest temperature at which the precursor by itself goes on depositing if its carbon can also become graphite with no barrier, in K", "methods_and_checks": ["Our own mean-field simulations of thermal ALD on one face of the film, every 25 °C from 50 to 650 °C, with rate constants from plane-wave DFT: rev-vdW-DF2's structures and vibrations, and each functional's single points. Doses are 10 Pa of the precursor for 2 s and 100 Pa of each co-reactant for 10 s. optB88-vdW is close kin to rev-vdW-DF2, and RPBE has no dispersion, which can give a molecule a false barrier to landing. The model has only the film's own surface and buries free carbon only where a quantity says so, so it can miss the decomposition that ends a real window. It assumes that by-products never return, so that an uphill cycle can run, that a dose of Si or B limits itself, and that just one layer of a compound film can react in a cycle, and mixes freely. It also assumes that H and a co-reactant's own species don't crowd the precursor's, though in DFT's layers they do. Many windows rest on that, so a note gives rev-vdW-DF2's value with shared crowding where it differs. Each cycle has its own list of steps, whose choice can change a carbon-bearing precursor's growth hundreds of times, and decide whether there is any. A full layer can jam, since a step's products need their whole size in it, which can give a false lack of growth. Growth can be very sensitive to those sizes: making one residue 7% smaller cut one cycle's a hundredfold, and giving fragments that differ only in H their own sizes, in place of one, moved some onsets by over 200 K, in several functionals alike. Growth counts as the film's where it's near its composition, the precursor doesn't go on depositing with its residues, and no one foreign solid stays favoured, with over one atom a nm² of its foreign elements on the face, through all the doses (in unlimited growth, the precursor's) of the last cycle, or of most of the last ones where they swing. One usually is after some dose, so a real film may be impure. Growth doesn't count as self-limited where a longer dose of the precursor, or of a co-reactant with Al or Zn, was found to raise the deposit steeply, to several layers. All four functionals put every checked deposition from a halide, a carbonyl or RuO4 too far uphill, by about half of its enthalpy's mean size, so a lack of growth, or etching, may be false even where they agree. This model missed our pass mark against published processes (70% of each outcome right, and temperatures within 50 K, better than guessing their median and 75% in order). So did an earlier version, whose cases guided its changes. It ran at its own doses, on flat faces, and is fitted to no case, but wasn't built blind to any. Growth counted, self-limited or not, at any temperature that the paper tried, unless one foreign solid stayed favoured. The figures are rev-vdW-DF2's. Its new cases are too few for a pass. Of 6 processes that grew the metal, it grew it in 3, but all of those are just old cases with one more dose. In 6 that grew an oxide or a nitride, it grew no metal, but nothing else either. For 7 precursors, its temperatures of decomposition were a mean 219 K from the published ones (42% of the absolute temperature; +162 K with its sign), or 120 K (23%; +40 K) if their carbon can become graphite, against 85 K for guessing their median. Many of the published ones are only upper bounds, and one is disputed. On the old cases, which are no test of the changes, it grew the metal in 19 of the 24 that did (RPBE in 4, and rev-vdW-DF2 in 2 if every adsorbate crowds every other), and wrongly in 3 of the 11 that didn't. It was off by 78 K (16%; +58 K) in 18 lowest reported temperatures of growth, against 47 K for guessing, and by 267 K (50%; +255 K) in 8 of decomposition, or 126 K (24%; +37 K) with graphite, against 86 K. Temperatures outside 50 to 650 °C count as those ends, and without graphite 9 of the 15 precursors didn't decompose below 650 °C. Most of the processes that grew the metal burn the ligands of Ru, Rh or Ir, and none confirms the model's growth from a chloride, or of a silicide or an aluminide. The model also missed our pass mark on published processes for Co, Cu, Ni, Pt, W and four nitrides, with no silicide or aluminide among them. They were listed beforehand, but the model was then changed after runs on closely related cycles, and a few weren't calculated. In rev-vdW-DF2 it grew the metal in 13 of 15 that did (7 if every adsorbate crowds every other, and 4 in RPBE), though two of those were only a Cu precursor's own decomposition. The count stayed at 13 until more of nitrogen's steps were added, which made it 14, but that came after these results had been seen, so the gain is no test. It grew the metal in just 2 of 12 more that had been set aside as poorer tests. It grew a conducting nitride in 2 of 10 that did, and only from 450 °C. Of 28 that gave an oxide, another nitride or nothing, it wrongly grew the conductor in 11 (4 with that crowding), and nothing in 14. With O₂ or O₃ as the only co-reactant, all 12 processes of Co, Cu, Ni and W really gave oxides, but it gave the metal in 7. It was off by a mean 122 K (23% of the absolute temperature; +89 K with its sign) in 11 lowest reported temperatures of growth, most of all on the nitrides, against 79 K for guessing their median. In 11 temperatures of decomposition, many only bounds and none on Cu or Ni, it was off by 264 K (51%; +264 K), or 135 K (26%; +84 K) with graphite, against 66 K. Those figures count as 650 °C the 2 that didn't grow below that, and the 7 that didn't decompose (1 with graphite)."], "members": [{"member": "C49-TiSi₂(021)", "note": "No temperature can be given in RPBE. With shared crowding, none. The precursor's carbon has no sink in the model's main runs, so any that stays shuts the face, and limits the growth by assumption. A lack of deposition by the precursor alone, or a window's upper end, is therefore no sign that it's stable. In the other limit, if its carbon can also become graphite with no barrier, which may be too easy, the precursor alone first goes on depositing at 575 °C in rev-vdW-DF2. Only bare C atoms and chains become graphite, so any other fragments can jam the face, and delay that by over 100 K.", "rev-vdW-DF2": 848.0, "r²SCAN+rVV10": 923.0, "optB88-vdW": 848.0}, {"member": "C54-TiSi₂(111)", "note": "No temperature can be given in RPBE. With shared crowding, none. The precursor's carbon has no sink in the model's main runs, so any that stays shuts the face, and limits the growth by assumption. A lack of deposition by the precursor alone, or a window's upper end, is therefore no sign that it's stable. In the other limit, if its carbon can also become graphite with no barrier, which may be too easy, the precursor alone first goes on depositing at 575 °C in rev-vdW-DF2. Only bare C atoms and chains become graphite, so any other fragments can jam the face, and delay that by over 100 K.", "rev-vdW-DF2": 848.0, "r²SCAN+rVV10": 773.0, "optB88-vdW": 723.0}, {"member": "C54-TiSi₂(131)", "note": "No temperature can be given in RPBE. As the precursor lands, a ligand already lets go of much of its hold on the metal, so its binding includes that, and its first barriers aren't those of the whole molecule. Whether a search finds such a form is partly chance, and can make similar precursors' binding differ by over 2 eV. The precursor's carbon has no sink in the model's main runs, so any that stays shuts the face, and limits the growth by assumption. A lack of deposition by the precursor alone, or a window's upper end, is therefore no sign that it's stable. In the other limit, if its carbon can also become graphite with no barrier, which may be too easy, the precursor alone first goes on depositing at 400 °C in rev-vdW-DF2. Only bare C atoms and chains become graphite, so any other fragments can jam the face, and delay that by over 100 K.", "rev-vdW-DF2": 673.0, "r²SCAN+rVV10": 898.0, "optB88-vdW": 648.0}, {"member": "TiSi(210)", "note": "No temperature can be given in RPBE. With shared crowding, 648 K. The precursor's carbon has no sink in the model's main runs, so any that stays shuts the face, and limits the growth by assumption. A lack of deposition by the precursor alone, or a window's upper end, is therefore no sign that it's stable. In the other limit, if its carbon can also become graphite with no barrier, which may be too easy, the precursor alone first goes on depositing at 400 °C in rev-vdW-DF2. Only bare C atoms and chains become graphite, so any other fragments can jam the face, and delay that by over 100 K.", "rev-vdW-DF2": 673.0, "r²SCAN+rVV10": 873.0, "optB88-vdW": 548.0}], "agreement": {"margin": 25.0, "all methods": {"on_each_member's_sign": {"agree": 4, "disagree": 0}, "on_each_pair's_order": {"agree": 1, "disagree": 2, "too_close_to_tell": 3}}, "r²SCAN+rVV10 against rev-vdW-DF2": {"on_each_member's_sign": {"agree": 4, "disagree": 0}, "on_each_pair's_order": {"agree": 1, "disagree": 2, "too_close_to_tell": 3}, "mean_difference": 106.0, "mean_absolute_difference_as_percent_of_the_mean_size": 18.9, "mean_absolute_difference_in_changes_between_members_as_percent_of_their_mean_size": 146.4}, "optB88-vdW against rev-vdW-DF2": {"on_each_member's_sign": {"agree": 4, "disagree": 0}, "on_each_pair's_order": {"agree": 4, "disagree": 0, "too_close_to_tell": 2}, "mean_difference": -68.8, "mean_absolute_difference_as_percent_of_the_mean_size": 9.0, "mean_absolute_difference_in_changes_between_members_as_percent_of_their_mean_size": 67.9}}}, {"quantity": "the width of the film's window of self-limited growth up to 400 °C, in K (25 for each temperature in it)", "methods_and_checks": ["Our own mean-field simulations of thermal ALD on one face of the film, every 25 °C from 50 to 650 °C, with rate constants from plane-wave DFT: rev-vdW-DF2's structures and vibrations, and each functional's single points. Doses are 10 Pa of the precursor for 2 s and 100 Pa of each co-reactant for 10 s. optB88-vdW is close kin to rev-vdW-DF2, and RPBE has no dispersion, which can give a molecule a false barrier to landing. The model has only the film's own surface and buries free carbon only where a quantity says so, so it can miss the decomposition that ends a real window. It assumes that by-products never return, so that an uphill cycle can run, that a dose of Si or B limits itself, and that just one layer of a compound film can react in a cycle, and mixes freely. It also assumes that H and a co-reactant's own species don't crowd the precursor's, though in DFT's layers they do. Many windows rest on that, so a note gives rev-vdW-DF2's value with shared crowding where it differs. Each cycle has its own list of steps, whose choice can change a carbon-bearing precursor's growth hundreds of times, and decide whether there is any. A full layer can jam, since a step's products need their whole size in it, which can give a false lack of growth. Growth can be very sensitive to those sizes: making one residue 7% smaller cut one cycle's a hundredfold, and giving fragments that differ only in H their own sizes, in place of one, moved some onsets by over 200 K, in several functionals alike. Growth counts as the film's where it's near its composition, the precursor doesn't go on depositing with its residues, and no one foreign solid stays favoured, with over one atom a nm² of its foreign elements on the face, through all the doses (in unlimited growth, the precursor's) of the last cycle, or of most of the last ones where they swing. One usually is after some dose, so a real film may be impure. Growth doesn't count as self-limited where a longer dose of the precursor, or of a co-reactant with Al or Zn, was found to raise the deposit steeply, to several layers. All four functionals put every checked deposition from a halide, a carbonyl or RuO4 too far uphill, by about half of its enthalpy's mean size, so a lack of growth, or etching, may be false even where they agree. This model missed our pass mark against published processes (70% of each outcome right, and temperatures within 50 K, better than guessing their median and 75% in order). So did an earlier version, whose cases guided its changes. It ran at its own doses, on flat faces, and is fitted to no case, but wasn't built blind to any. Growth counted, self-limited or not, at any temperature that the paper tried, unless one foreign solid stayed favoured. The figures are rev-vdW-DF2's. Its new cases are too few for a pass. Of 6 processes that grew the metal, it grew it in 3, but all of those are just old cases with one more dose. In 6 that grew an oxide or a nitride, it grew no metal, but nothing else either. For 7 precursors, its temperatures of decomposition were a mean 219 K from the published ones (42% of the absolute temperature; +162 K with its sign), or 120 K (23%; +40 K) if their carbon can become graphite, against 85 K for guessing their median. Many of the published ones are only upper bounds, and one is disputed. On the old cases, which are no test of the changes, it grew the metal in 19 of the 24 that did (RPBE in 4, and rev-vdW-DF2 in 2 if every adsorbate crowds every other), and wrongly in 3 of the 11 that didn't. It was off by 78 K (16%; +58 K) in 18 lowest reported temperatures of growth, against 47 K for guessing, and by 267 K (50%; +255 K) in 8 of decomposition, or 126 K (24%; +37 K) with graphite, against 86 K. Temperatures outside 50 to 650 °C count as those ends, and without graphite 9 of the 15 precursors didn't decompose below 650 °C. Most of the processes that grew the metal burn the ligands of Ru, Rh or Ir, and none confirms the model's growth from a chloride, or of a silicide or an aluminide. The model also missed our pass mark on published processes for Co, Cu, Ni, Pt, W and four nitrides, with no silicide or aluminide among them. They were listed beforehand, but the model was then changed after runs on closely related cycles, and a few weren't calculated. In rev-vdW-DF2 it grew the metal in 13 of 15 that did (7 if every adsorbate crowds every other, and 4 in RPBE), though two of those were only a Cu precursor's own decomposition. The count stayed at 13 until more of nitrogen's steps were added, which made it 14, but that came after these results had been seen, so the gain is no test. It grew the metal in just 2 of 12 more that had been set aside as poorer tests. It grew a conducting nitride in 2 of 10 that did, and only from 450 °C. Of 28 that gave an oxide, another nitride or nothing, it wrongly grew the conductor in 11 (4 with that crowding), and nothing in 14. With O₂ or O₃ as the only co-reactant, all 12 processes of Co, Cu, Ni and W really gave oxides, but it gave the metal in 7. It was off by a mean 122 K (23% of the absolute temperature; +89 K with its sign) in 11 lowest reported temperatures of growth, most of all on the nitrides, against 79 K for guessing their median. In 11 temperatures of decomposition, many only bounds and none on Cu or Ni, it was off by 264 K (51%; +264 K), or 135 K (26%; +84 K) with graphite, against 66 K. Those figures count as 650 °C the 2 that didn't grow below that, and the 7 that didn't decompose (1 with graphite)."], "members": [{"member": "C49-TiSi₂(021)", "note": "The precursor's carbon has no sink in the model's main runs, so any that stays shuts the face, and limits the growth by assumption. A lack of deposition by the precursor alone, or a window's upper end, is therefore no sign that it's stable. In the other limit, if its carbon can also become graphite with no barrier, which may be too easy, the precursor alone first goes on depositing at 575 °C in rev-vdW-DF2. Only bare C atoms and chains become graphite, so any other fragments can jam the face, and delay that by over 100 K.", "rev-vdW-DF2": 0.0, "r²SCAN+rVV10": 0.0, "optB88-vdW": 0.0, "RPBE": 0.0}, {"member": "C54-TiSi₂(111)", "note": "The precursor's carbon has no sink in the model's main runs, so any that stays shuts the face, and limits the growth by assumption. A lack of deposition by the precursor alone, or a window's upper end, is therefore no sign that it's stable. In the other limit, if its carbon can also become graphite with no barrier, which may be too easy, the precursor alone first goes on depositing at 575 °C in rev-vdW-DF2. Only bare C atoms and chains become graphite, so any other fragments can jam the face, and delay that by over 100 K. Near or below the simulated amounts of Si*, DFT's layers rebuild the face or react, so their saturation is unsure, and a real face may go on reacting.", "rev-vdW-DF2": 0.0, "r²SCAN+rVV10": 0.0, "optB88-vdW": 0.0, "RPBE": 0.0}, {"member": "C54-TiSi₂(131)", "note": "As the precursor lands, a ligand already lets go of much of its hold on the metal, so its binding includes that, and its first barriers aren't those of the whole molecule. Whether a search finds such a form is partly chance, and can make similar precursors' binding differ by over 2 eV. The precursor's carbon has no sink in the model's main runs, so any that stays shuts the face, and limits the growth by assumption. A lack of deposition by the precursor alone, or a window's upper end, is therefore no sign that it's stable. In the other limit, if its carbon can also become graphite with no barrier, which may be too easy, the precursor alone first goes on depositing at 400 °C in rev-vdW-DF2. Only bare C atoms and chains become graphite, so any other fragments can jam the face, and delay that by over 100 K. Near or below the simulated amounts of Si*, DFT's layers rebuild the face or react, so their saturation is unsure, and a real face may go on reacting.", "rev-vdW-DF2": 0.0, "r²SCAN+rVV10": 0.0, "optB88-vdW": 0.0, "RPBE": 0.0}, {"member": "TiSi(210)", "note": "The precursor's carbon has no sink in the model's main runs, so any that stays shuts the face, and limits the growth by assumption. A lack of deposition by the precursor alone, or a window's upper end, is therefore no sign that it's stable. In the other limit, if its carbon can also become graphite with no barrier, which may be too easy, the precursor alone first goes on depositing at 400 °C in rev-vdW-DF2. Only bare C atoms and chains become graphite, so any other fragments can jam the face, and delay that by over 100 K.", "rev-vdW-DF2": 0.0, "r²SCAN+rVV10": 0.0, "optB88-vdW": 0.0, "RPBE": 0.0}], "agreement": {"margin": 25.0, "all methods but RPBE": {"on_each_member's_sign": {"agree": 0, "disagree": 0, "too_close_to_tell": 4}, "on_each_pair's_order": {"agree": 0, "disagree": 0, "too_close_to_tell": 6}}, "all methods": {"on_each_member's_sign": {"agree": 0, "disagree": 0, "too_close_to_tell": 4}, "on_each_pair's_order": {"agree": 0, "disagree": 0, "too_close_to_tell": 6}}, "r²SCAN+rVV10 against rev-vdW-DF2": {"on_each_member's_sign": {"agree": 0, "disagree": 0, "too_close_to_tell": 4}, "on_each_pair's_order": {"agree": 0, "disagree": 0, "too_close_to_tell": 6}, "mean_difference": 0.0, "mean_absolute_difference_as_percent_of_the_mean_size": null, "mean_absolute_difference_in_changes_between_members_as_percent_of_their_mean_size": null}, "optB88-vdW against rev-vdW-DF2": {"on_each_member's_sign": {"agree": 0, "disagree": 0, "too_close_to_tell": 4}, "on_each_pair's_order": {"agree": 0, "disagree": 0, "too_close_to_tell": 6}, "mean_difference": 0.0, "mean_absolute_difference_as_percent_of_the_mean_size": null, "mean_absolute_difference_in_changes_between_members_as_percent_of_their_mean_size": null}, "RPBE against rev-vdW-DF2": {"on_each_member's_sign": {"agree": 0, "disagree": 0, "too_close_to_tell": 4}, "on_each_pair's_order": {"agree": 0, "disagree": 0, "too_close_to_tell": 6}, "mean_difference": 0.0, "mean_absolute_difference_as_percent_of_the_mean_size": null, "mean_absolute_difference_in_changes_between_members_as_percent_of_their_mean_size": null}}}]}